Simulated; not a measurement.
{"material": "P6₃/mmc Er(0001) on P-3m1 SrMg₂N₂(0001)", "family": "metals on semiconductors and insulators", "design": {"substrate": "SrMg2N2", "film": "Er", "fit": 1}, "method": "One abrupt interface between two stoichiometric slabs in vacuum, at 0 K, with the film strained to the substrate. Indices are on the axes of each space group's standard setting. Each crystal was relaxed beforehand in r²SCAN+rVV10 in VASP. The learned potential PET-MAD ranked its faces and endings, and with D3 chose the arrangement, and but for magnetic metals and some other magnets set the film's thinning and inner displacements and each slab's far face, which DFT holds as they are. r²SCAN+rVV10 in our DFT code (PAW, 480 eV, dipole correction) relaxed up to 6 Å on each side of the interface, and the same atoms of each slab alone, for up to three pairs of endings. The values are those of the pair with the highest work of separation less the cost of its two cuts, which is the potential's less what the bare slabs gain in DFT. Band edges are those of the unstrained bulk crystals in HSE06, plus any spin–orbit shift from r²SCAN in VASP, lined up by the atoms' potentials in each slab's middle, and followed to the interface along any field there.", "check_against_measurements": {"summary": "The barriers were compared with published measurements on 249 pairs, whatever face was measured and with a pair's two barriers related by its measured gap, and were 0.45 eV off for electrons and 0.53 for holes (root mean square), with the largest misses on wide gaps. Their differences between two substrates under one metal beat predicting none, though for electrons only narrowly without the gaps of over 5 eV, but those between two metals on one substrate didn't: they were 0.44 eV off against 0.38, though 70% of those measured at 0.2 eV or more had the right sign. The works were compared with those of 62 pairs, mostly from liquid drops on ceramics or glass and then raised by 28% (the median by which the solid metals' calculated surface energies exceed their liquids' measured surface tensions), and were 0.76 J/m² too high on average, most of all on nitrides, SiC and diamond, and their differences were worse than predicting none (1.04 against 0.54 J/m²). The dipole is unchecked. Where two metals' barriers were calculated to differ by 0.65 eV or more, the measured difference was typically a third of that, so a ranking of metals is the calculation's, and may not hold in real contacts. The 25 electron barriers that were calculated at 0.6 eV or less, with 1.5 eV or more for holes, were 0.5 eV too low on average. About a fifth of the library was added after this comparison: most of its magnets, ordered alloys and semimetals, every crystal of over 24 atoms, and those with Pr, Nd or a noble gas. Eleven electron barriers with those metals, seven of them Cr's, were then 0.77 eV off, or 0.43 without Cr on BN, which was 2.2 eV too low. Three more were stopped unfinished.", "properties": {"electron barrier": {"bar": "missed, with an error in a change of substrate of 0.63 eV, against a bar of 0.40 and 1.31 for predicting no change", "least_change_taken_as_resolved": "0.65 eV"}, "hole barrier": {"bar": "missed, with an error in a change of substrate of 0.80 eV, against a bar of 0.40 and 1.71 for predicting no change", "least_change_taken_as_resolved": "0.8 eV"}}, "failed": {"a barrier's change between two metals on one substrate": "an error of 0.44 eV, against a bar of 0.40 and 0.38 for predicting no change", "work of separation": "an error in a change of 1.04 J/m², against a bar of 0.45 and 0.54 for predicting no change"}}, "known_limit": "Against measurements of liquid metals on crystals with a gap, this method's works of separation did worse than predicting no change. They are those of ideal, clean faces, and can be many times the measured ones, above all on diamond, SiC and nitrides. Where our DFT code holds a lanthanide's 4f shell in the core, it uses pslibrary's PAW files with an added f projector. That projector was set by agreement with VASP, so a repeat in VASP isn't wholly independent.", "warnings": ["The 4f electrons of Er are held in the core, as for a trivalent atom, by pslibrary's PAW files with an added f projector that was set by agreement with VASP.", "Nothing tests how far the two crystals would react in time, or whether this interface could be grown. Other faces, endings or oxygen contents can give very different values."], "caution": "Some of these results are doubtful; see the notes after them.", "substrate": {"formula": "SrMg2N2", "space_group": "P-3m1", "lattice_lengths_A": [3.603, 3.603, 6.334], "face": "(0001)", "cells_in_the_ending": 1, "outer_planes_before_relaxing": "Mg, N at 0.6 Å, Sr at 2.3 Å", "on_the_relaxed_bare_face": "each element's outermost atom lies at a depth of 0.0 Å for Mg, 0.6 Å for N and 2.3 Å for Sr", "hse06_gap_eV": 2.95, "r2scan_rvv10_gap_without_spin_orbit_coupling_eV": 2.42, "spin_orbit_coupling_included": true, "bare_ionisation_energy_eV": 3.93, "bare_electron_affinity_eV": 0.99}, "film": {"formula": "Er", "space_group": "P6_3/mmc", "lattice_lengths_A": [3.568, 3.568, 5.516], "face": "(0001)", "cells_in_the_ending": 1, "outer_planes_before_relaxing": "Er, Er at 2.8 Å", "note": "The lattice lengths are the unstrained crystal's, and the bare levels the strained film's.", "bare_work_function_eV": 3.35}, "fit": "1 cell of Er(0001) on 1 of SrMg₂N₂(0001), with [2-1-10] along [11-20], in 11.2 Å² and 20 atoms; the film is strained by +1.0% and +1.0% in the plane and −0.8% along its normal", "values": {"electron_barrier_eV": 0.2, "hole_barrier_eV": 2.74, "work_of_separation_J_per_m2": 1.57, "shortest_distance_across_A": 2.67, "interface_dipole_eV": 2.16}, "standard_errors": {"electron_barrier_eV": 0.05, "hole_barrier_eV": 0.05, "interface_dipole_eV": 0.05}, "definitions": {"electron_barrier_eV": "The substrate's conduction edge less the Fermi level.", "hole_barrier_eV": "The Fermi level less the substrate's valence edge.", "work_of_separation_J_per_m2": "The energy to part the interface into two relaxed slabs, with the film still strained.", "shortest_distance_across_A": "The shortest distance between an atom of the substrate and one of the film.", "interface_dipole_eV": "How far joining raises the film's levels against the substrate's, from where a common vacuum level puts them.", "standard_errors": "Rough allowances for tied endings, a field in a slab, charge in r²SCAN's bands or a semimetal's gap on the k-mesh. They aren't statistical, and leave out the method's own error."}, "search": ["the learned potential PET-MAD, with D3's dispersion, relaxed 32 placings, and has a work of separation of 1.61 J/m² for this one", "SrMg₂N₂ ends, before relaxing and in one cell of its face, in Mg, N at 0.6 Å, Sr at 2.3 Å", "Er ends, before relaxing and in one cell of its face, in Er, Er at 2.8 Å", "the potential has no spin, and was given Y in place of Er"], "other_endings": [], "bonding": "shortest distance across 2.67 Å (Er–N, the film's atom first); contacts within 1.17 times their covalent radii and 0.7 Å of both atoms' shortest: Er–N 8.9 per nm² at 2.67 Å, Er–Mg 26.7 per nm² at 3.02–3.03 Å", "structure": {"cell_A": [[3.603, 0.0, 0.0], [-1.801, 3.12, 0.0], [0.0, 0.0, 44.8]], "symbols": "Mg N Sr N Mg Mg N Sr N Mg Mg N Sr N Mg Er Er Er Er Er", "substrate_atoms": 15, "positions_from_the_learned_potential_A": [[1.8, 1.04, 6.98], [-0.0, 2.08, 7.56], [0.01, 0.01, 9.33], [1.8, 1.04, 11.12], [-0.0, 2.08, 11.67], [1.8, 1.04, 13.32], [-0.0, 2.08, 13.88], [0.0, 0.0, 15.66], [1.8, 1.04, 17.44], [-0.0, 2.08, 18.0], [1.8, 1.04, 19.64], [0.0, 2.08, 20.24], [0.0, 0.0, 21.96], [1.8, 1.04, 23.84], [0.0, 2.08, 24.29], [1.82, 1.03, 37.82], [0.02, 2.08, 35.07], [1.82, 1.04, 32.21], [0.01, 2.08, 29.33], [1.81, 1.04, 26.52]], "relaxed_positions_A": [[1.8, 1.04, 6.98], [-0.0, 2.08, 7.56], [0.01, 0.01, 9.33], [1.8, 1.04, 11.12], [0.0, 2.08, 11.67], [1.8, 1.04, 13.32], [0.0, 2.08, 13.88], [0.0, 0.0, 15.66], [1.8, 1.04, 17.44], [0.0, 2.08, 18.0], [1.8, 1.04, 19.66], [0.0, 2.08, 20.24], [0.0, -0.0, 21.99], [1.8, 1.04, 23.83], [0.0, 2.08, 24.31], [1.81, 1.03, 37.69], [0.01, 2.08, 34.94], [1.81, 1.04, 32.08], [0.01, 2.08, 29.3], [1.81, 1.04, 26.5]], "largest_force_eV_per_A": 0.021}, "notes_on_the_results": {"warnings": ["The slab of SrMg₂N₂ carries a field, by which its levels are put 0.34 eV lower at the interface than in its middle. The values are less sure for that."]}, "run_times": ["structure search with the learned potential PET-MAD and D3 (20 atoms): 82 s on 16 vCPUs (AMD EPYC).", "r²SCAN+rVV10 potentials and edges of a bulk crystal in our DFT code (5 atoms): 6 s on 16 vCPUs (AMD EPYC).", "HSE06 band edges of a bulk crystal in our DFT code (5 atoms): 9 s on 16 vCPUs (Intel Xeon).", "r²SCAN+rVV10 relaxation of a slab in our DFT code (20 atoms): 158 s on 16 vCPUs (Intel Xeon).", "r²SCAN+rVV10 single point of a slab in our DFT code, 3 runs (5 to 20 atoms): 13 to 40 s each on 16 vCPUs (Intel Xeon).", "r²SCAN+rVV10 relaxation of a slab in our DFT code, 2 runs (5 to 15 atoms): 26 to 32 s each on 16 vCPUs (AMD EPYC, Intel Xeon)."]}